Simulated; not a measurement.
{"reaction": "Ni(acac)2 + Al(C2H5)3 → Ni(C2H5)(acac) + Al(C2H5)2(acac)", "what": "Exchange of ligands in the gas: acac on Ni changes places with C2H5 on the Al of Al(C2H5)3.", "abbreviations": {"acac": "acetylacetonate, C5H7O2"}, "about": "One reaction of two uncharged molecules in the gas. The first is a precursor for atomic layer or chemical vapour deposition, a fragment of one or the product of its earlier exchanges, and the other a co-reactant, etchant, by-product or radical that it may meet. Such reactions run where doses overlap, and are only analogues of those on a surface. The reaction was listed by rule, so the same pair may react faster in another way, and its molecules may never have been made. Each is taken as a monomer, though some, such as BH3 and many of Al's, dimerise. Formulas show which atoms are joined, and no multiple bonds.", "method": {"program": "PySCF 2.15.1, in Gaussian basis sets with density fitting. Elements beyond Kr have scalar-relativistic core potentials, and lighter ones no relativity.", "search": "The learned potential OrbMol-v2 searched each molecule's shapes, conformers and spins. It sought the path from random guesses with the bonds half made, and by drawing the free molecules together, and followed each saddle down on both sides. Isomers of one complex are taken to interconvert freely.", "structures": "The lowest few forms of each molecule and the lowest path's saddles were relaxed in ωB97X-D3(BJ), in def2-TZVP with def2-SVP on C and H. So were that path's intermediates, and the reactants' complex and the deepest one where the potential binds them by over 34 kJ/mol, in one whole spin. That functional also gave the harmonic vibrations (by finite differences), the dipoles, the Mayer bond orders and the Hirshfeld charges, whose free atoms are spherical, spin-restricted Hartree–Fock ones.", "energies": "Single points on those structures in def2-TZVPD, with no counterpoise correction. ωB97M-V is the main method, and each molecule has the spin that is lowest in it. Open shells are unrestricted, and so is a singlet saddle, pair's complex or molecule with a partly filled d shell, where ωB97X-D3(BJ) finds that lower. Those states were tested for stability only in that functional, from which the others start. The d⁰ molecules of Cr, Ru and Os were tested too, unless a doubt says otherwise, but are taken as open shells only where all four functionals prefer that by 8 kJ/mol or more, since exact exchange favours it. Other singlet molecules are restricted and untested. r²SCAN has no exact exchange, and usually puts barriers too low. Spin–orbit coupling is left out, but for the levels of free O, OH and halogen atoms, which are from separate first-order PBE0 runs in our DFT code.", "thermal_terms": "Ideal gases at 1 bar, of rigid rotors with unscaled harmonic vibrations, each in one conformer. The entropy of modes under about 100 cm⁻¹ is damped by Grimme's formula. All the methods share these terms.", "rates": "Transition-state theory from the free reactants over each saddle, with Eckart's tunnelling. That is in series with their meeting, as hard spheres 5 Å across, and with the products' parting, by detailed balance with such a meeting (or for a single product, with its falling apart at kT/h). They're forward rates, in the limit of high pressure, with any complex in a steady state. An error of 10 kJ/mol changes one eightfold at 300 °C. The shared entropies' error can be tenfold too, and isn't in the spread."}, "known_errors": ["Against measurements on small molecules, ωB97M-V missed three of our five marks. Its reaction enthalpies are off by 7 kJ/mol on average (8%) in 27 cases with no transition metal, which passed, and by 20 (24%) in 14 with one, which missed. Its 16 rates of abstraction are off threefold on average, which passed. Its 12 other rates are off twentyfold, and their changes between like cases by 106%, which missed. The worst are its only two of transition metals: Ti(NMe2)4 with NH3 is ten million times too slow, for no known reason, and Fe(CO)4 with H2, which changes spin, 20,000 times too fast. Its 20 activation energies are off by 7 kJ/mol (42%), which missed. In that order CCSD(T), which lacks that Ti case, is off by 6%, 16%, elevenfold, eightfold and 21%. Four more cases have no calculated rate. Nearly all the rates are of silanes and germanes, and none is of Mo, W, Ru, Rh or Ir, nor of an exchange between centres, a silylation, an addition to an oxo or a transfer of O.", "In 47 random cases with a rate, most of them small, a separate search from other random starts gave one over ten times higher in 1 (2%), by 300,000 times, and over ten times lower in 2.", "DFT refines only the potential's lowest saddle for a stage, unless that fails. "], "molecules": {"Ni(acac)2": {"spin": "triplet", "other_spins_over_it_kJ_mol": {"singlet": {"ωB97M-V": 2.5, "PW6B95-D3(BJ)": -3.7, "PBE0-D3(BJ)": 3.9, "r²SCAN-D4": -16.6}}, "reacting_bonds": ["Ni–O 1.93 Å, order 0.53; summed over that group's 2 donor atoms, 1.03"], "charges_e": ["Ni +0.42"], "dipole_D": 0.79, "symmetry_number": 2}, "Al(C2H5)3": {"spin": "singlet", "reacting_bonds": ["Al–C 1.96 Å, order 1.03"], "charges_e": ["Al +0.57"], "dipole_D": 0.0, "symmetry_number": 3}, "Ni(C2H5)(acac)": {"spin": "singlet", "other_spins_over_it_kJ_mol": {"triplet": {"ωB97M-V": 12.0, "PW6B95-D3(BJ)": 14.9, "PBE0-D3(BJ)": 4.8, "r²SCAN-D4": 34.9}}, "reacting_bonds": ["Ni–C 1.87 Å, order 1.01"], "charges_e": ["Ni +0.16"], "dipole_D": 0.77, "symmetry_number": 1}, "Al(C2H5)2(acac)": {"spin": "singlet", "reacting_bonds": ["Al–O 1.85 Å, order 0.67; summed over that group's 2 donor atoms, 1.35"], "charges_e": ["Al +0.49"], "dipole_D": 4.34, "symmetry_number": 2}}, "reaction_enthalpy_at_298_K_kJ_mol": {"ωB97M-V": -90.8, "PW6B95-D3(BJ)": -96.9, "PBE0-D3(BJ)": -84.1, "r²SCAN-D4": -121.1, "range": "37.0 kJ/mol, 38% of their mean size", "signs": "agree"}, "of_which_zero_point_kJ_mol": 5.5, "reaction_entropy_at_298_K_J_mol_K": -40.1, "ωB97M-V_reaction_free_energy_at_1_bar_kJ_mol": {"100 °C": -76.5, "200 °C": -73.4, "300 °C": -70.4, "400 °C": -67.6}, "paths": [{"whole_spin": "singlet", "tries": 468, "path": "The lowest that one search found, which DFT didn't confirm whole, so it has no rate. A lower one may exist.", "another_search": "Those tries were in two searches, of which the other gave a path that DFT didn't confirm whole.", "stages": [{"no_saddle_in_DFT": "The potential has one between the reactants' complex and an intermediate with both the old and the new bonds. Its run crashed, or ran out of time or memory."}, {"saddle_between": "an intermediate with both the old and the new bonds and the products' complex, by descents on the potential, whose saddle is like this one", "imaginary_mode_cm-1": "93i", "enthalpy_over_the_free_reactants_at_298_K_kJ_mol": {"ωB97M-V": -79.9, "PW6B95-D3(BJ)": -86.7, "PBE0-D3(BJ)": -67.3, "r²SCAN-D4": -110.2, "range": "42.9 kJ/mol, 50% of their mean size", "signs": "agree"}, "of_which_zero_point_kJ_mol": 12.8, "entropy_at_298_K_J_mol_K": -248.7, "parting": ["Ni–O 1.89 Å, order 0.42; summed over that group's 2 donor atoms, 0.45", "Al–C 2.36 Å, order 0.35"], "forming": ["Ni–C 1.96 Å, order 0.87", "Al–O 1.86 Å, order 0.67; summed over that group's 2 donor atoms, 0.85"], "other_bonds_between_the_two": ["Ni–Al 2.50 Å, order 0.24"], "charge_on_the_first_reactants_atoms_e": 0.09, "structure_Å": "Ni 0.00 0.00 0.00; C -2.34 4.05 -0.72; H -3.31 4.11 -1.23; H -2.27 4.85 0.04; H -1.53 4.23 -1.45; C -2.10 2.72 -0.07; O -0.98 2.61 0.55; C -3.06 1.70 -0.15; H -4.02 1.94 -0.62; C -2.84 0.38 0.25; C -3.93 -0.64 0.12; H -4.06 -1.14 1.09; H -3.61 -1.41 -0.60; H -4.88 -0.20 -0.21; O -1.74 -0.06 0.73; C -0.89 0.93 -3.98; H -1.67 1.67 -3.73; H -0.29 1.30 -4.82; H -1.41 0.01 -4.29; C -0.07 0.64 -2.75; O -0.73 0.28 -1.73; C 1.33 0.76 -2.79; H 1.80 1.08 -3.72; C 2.16 0.41 -1.71; C 3.66 0.50 -1.86; H 4.10 -0.47 -1.56; H 3.97 0.75 -2.88; H 4.03 1.26 -1.16; O 1.76 0.02 -0.57; Al -0.41 1.52 1.94; C 1.25 2.46 2.43; H 0.91 3.44 2.82; H 1.72 1.96 3.30; C 2.29 2.69 1.33; H 3.12 3.35 1.65; H 1.84 3.14 0.43; H 2.74 1.73 1.01; C 0.66 -0.57 1.75; H 0.12 -0.36 2.71; H 1.70 -0.27 1.88; C 0.54 -2.09 1.55; H 1.11 -2.42 0.66; H 0.94 -2.64 2.42; H -0.51 -2.40 1.41; C -1.77 1.49 3.37; H -2.53 0.69 3.23; H -1.26 1.24 4.31; C -2.47 2.85 3.53; H -3.15 2.89 4.39; H -1.73 3.67 3.65; H -3.07 3.10 2.64"}]}, {"whole_spin": "triplet", "tries": 248, "path": "The lowest that one search found. A lower one may exist.", "another_search": "Those tries were in two searches, of which the other gave a path that DFT didn't confirm whole.", "stages": [{"no_barrier": "On the potential the free reactants can fall together into an intermediate with both the old and the new bonds with no barrier. ωB97X-D3(BJ) single points at 16 places on that approach, from -70 to -129 kJ/mol over those molecules in their lowest spins, show none over 4 kJ/mol, though one between two of them wouldn't show, and that functional and basis tend to bind more than ωB97M-V does."}, {"saddle_between": "an intermediate with both the old and the new bonds and the products' complex, by descents on the potential, whose saddle is like this one", "imaginary_mode_cm-1": "121i", "enthalpy_over_the_free_reactants_at_298_K_kJ_mol": {"ωB97M-V": -66.6, "PW6B95-D3(BJ)": -68.4, "PBE0-D3(BJ)": -53.2, "r²SCAN-D4": -68.0, "range": "15.2 kJ/mol, 24% of their mean size", "signs": "agree"}, "of_which_zero_point_kJ_mol": 8.9, "entropy_at_298_K_J_mol_K": -236.8, "parting": ["Ni–O 2.00 Å, order 0.43; summed over that group's 2 donor atoms, 0.72", "Al–C 2.55 Å, order 0.34"], "forming": ["Ni–C 2.06 Å, order 0.71", "Al–O 1.88 Å, order 0.54"], "other_bonds_between_the_two": ["Ni–Al 2.63 Å, order 0.13", "O–Al 2.07 Å, order 0.37"], "charge_on_the_first_reactants_atoms_e": 0.2, "spin_on_them": 1.82, "structure_Å": "Ni 0.00 0.00 0.00; C -0.97 4.15 0.33; H -1.20 4.92 -0.42; H -0.12 4.47 0.95; H -1.83 4.03 1.01; C -0.64 2.80 -0.28; O -0.36 1.89 0.53; C -0.69 2.68 -1.70; H -1.04 3.55 -2.25; C -0.33 1.57 -2.45; C -0.52 1.60 -3.95; H 0.41 1.32 -4.45; H -1.28 0.84 -4.23; H -0.86 2.58 -4.30; O 0.18 0.49 -1.96; C 2.61 -3.41 -0.79; H 3.11 -4.14 -0.14; H 3.35 -2.87 -1.39; H 1.95 -3.95 -1.49; C 1.79 -2.43 0.00; O 1.25 -1.47 -0.72; C 1.67 -2.53 1.36; H 2.20 -3.35 1.84; C 0.93 -1.65 2.23; C 0.93 -1.99 3.70; H 0.39 -2.94 3.85; H 1.96 -2.14 4.07; H 0.44 -1.20 4.28; O 0.29 -0.64 1.88; Al 0.00 -1.56 -2.11; C -1.85 -0.68 -0.60; H -2.30 0.33 -0.60; H -2.12 -1.05 -1.62; C -2.54 -1.56 0.44; H -3.61 -1.73 0.23; H -2.47 -1.09 1.43; H -2.06 -2.55 0.52; C -0.80 -3.37 -1.85; H -0.90 -3.65 -0.79; H -0.06 -4.08 -2.27; C -2.13 -3.59 -2.58; H -2.06 -3.31 -3.64; H -2.47 -4.65 -2.56; H -2.94 -2.99 -2.14; C 0.68 -1.53 -3.98; H -0.11 -1.14 -4.65; H 1.49 -0.78 -4.04; C 1.17 -2.88 -4.52; H 1.57 -2.81 -5.54; H 1.96 -3.31 -3.89; H 0.35 -3.62 -4.55"}], "lowest_complexes_found": [{"what": "the products' complex", "enthalpy_over_the_free_reactants_at_298_K_kJ_mol": {"ωB97M-V": -149.0, "PW6B95-D3(BJ)": -145.7, "PBE0-D3(BJ)": -136.6, "r²SCAN-D4": -144.2, "range": "12.4 kJ/mol, 9% of their mean size", "signs": "agree"}, "entropy_at_298_K_J_mol_K": -212.4, "parting": ["Ni–O 2.05 Å, order 0.36; summed over that group's 2 donor atoms, 0.56", "Al–C 3.78 Å, order 0.03"], "forming": ["Ni–C 2.00 Å, order 0.88", "Al–O 1.85 Å, order 0.61"], "other_bonds_between_the_two": ["O–Al 1.85 Å, order 0.61"], "charge_on_the_first_reactants_atoms_e": 0.22, "spin_on_them": 1.77}, {"what": "an intermediate with both the old and the new bonds", "enthalpy_over_the_free_reactants_at_298_K_kJ_mol": {"ωB97M-V": -125.7, "PW6B95-D3(BJ)": -121.9, "PBE0-D3(BJ)": -114.6, "r²SCAN-D4": -125.7, "range": "11.1 kJ/mol, 9% of their mean size", "signs": "agree"}, "entropy_at_298_K_J_mol_K": -214.8, "parting": ["Ni–O 2.02 Å, order 0.27; summed over that group's 2 donor atoms, 0.70", "Al–C 2.05 Å, order 0.75"], "forming": ["Ni–C 2.30 Å, order 0.35", "Al–O 1.87 Å, order 0.53"], "charge_on_the_first_reactants_atoms_e": 0.17, "spin_on_them": 1.93}]}], "rates": {"whole_spin": "triplet", "caution": "The singlet path has no rate, and may lie lower, so the real rate may be far higher than the one given.", "°C": [100, 200, 300, 400], "log10_rate_constant_cm3_per_molecule_and_s": {"ωB97M-V": [-9.8, -11.1, -12.1, -12.8], "PW6B95-D3(BJ)": [-9.7, -10.9, -12.0, -12.7], "PBE0-D3(BJ)": [-11.3, -12.6, -13.4, -13.9], "r²SCAN-D4": [-9.7, -10.9, -12.0, -12.7], "range": [1.6, 1.7, 1.4, 1.2]}, "ωB97M-V_log10_chance_per_collision": [-0.2, -1.5, -2.6, -3.4], "ωB97M-V_limited_at_300_°C_by": "a saddle", "ωB97M-V_tunnelling_factor_at_the_highest_saddle": [1.0, 1.0, 1.0, 1.0]}, "doubts": ["The singlet path has no rate, and may lie lower, so the real rate may be far higher than the one given.", "Some of these results are doubtful; see the notes after them."], "notes_on_the_results": {"doubts": ["Ni(acac)2 is lower as a singlet in PW6B95-D3(BJ) (4 kJ/mol) and r²SCAN-D4 (17 kJ/mol), but every method's values are for the triplet.", "The rate is the triplet path's, which the products in their lowest spins can reach only by a change of spin. That crossing wasn't calculated, and can make it far slower, unless they can first form in that spin at little cost.", "Its highest saddle lies below the free reactants in electronic energy, where transition-state theory overstates the rate."]}, "run_times": ["search over shapes, conformers and spins, with the learned potential OrbMol-v2, 2 runs (29 atoms): 95 to 203 s each on 16 vCPUs (AMD EPYC).", "ωB97X-D3(BJ) relaxations and vibrations, and single points in four functionals, in PySCF, 2 runs (29 atoms): 1,749 to 9,470 s each on 16 vCPUs (AMD EPYC).", "search over shapes, conformers and spins, with the learned potential OrbMol-v2, 2 runs (22 atoms): 98 to 151 s each on 4 vCPUs (AMD EPYC).", "ωB97X-D3(BJ) relaxations and vibrations, and single points in four functionals, in PySCF, 2 runs (22 atoms): 856 to 4,827 s each on 8 vCPUs (AMD EPYC).", "search for a reaction's path, with the learned potential OrbMol-v2, 2 runs (51 atoms): 2,797 to 5,413 s each on 16 vCPUs (AMD EPYC, Intel Xeon).", "a saddle search in PySCF, with no result as it passed its time limit, 3 runs: 60,004 s each on 32 vCPUs (AMD EPYC).", "ωB97X-D3(BJ) saddle search and vibrations, and single points in four functionals, in PySCF, 3 runs (51 atoms): 20,254 to 40,992 s each on 32 vCPUs (AMD EPYC, Intel Xeon).", "search for a reaction's path, with the learned potential OrbMol-v2, 2 runs (51 atoms): 4,242 to 12,575 s each on 32 vCPUs (AMD EPYC).", "ωB97X-D3(BJ) single points along a path, in PySCF, 2 runs (51 atoms): 13,563 to 17,249 s each on 32 vCPUs (AMD EPYC).", "ωB97X-D3(BJ) relaxation of a complex, its vibrations, and single points in four functionals, in PySCF, 6 runs (51 atoms): 32,592 to 54,837 s each on 32 vCPUs (AMD EPYC, Intel Xeon)."]}